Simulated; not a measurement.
{"series": "Ordered monolayers: Ge–H* + R–CH=CH₂ → Ge–CH₂CH₂R*; Ge(111), with one H on each top Ge atom; 3.61 molecules per nm²", "what_changes": "the tail", "about": "These values are gathered from the members' own records, and the series may have further members that aren't given here. A pair of members is compared in the methods that have both. The methods disagree on it if two put it in opposite orders, each by more than any stated margin, and it's otherwise too close to tell if one is within that margin. Signs are counted likewise. A percentage is null where the mean size is within the margin. Agreement between methods doesn't show that they're right.", "quantities": [{"quantity": "the energy of the equation, per molecule, in eV", "methods_and_checks": ["Plane-wave PAW DFT in VASP 6.6.1, at 0 K with no vibrations. rev-vdW-DF2 relaxed the structures, and r²SCAN+rVV10, optB88-vdW and BEEF-vdW are single points on those. These calculations missed our marks against measured monolayers, as their changes of work function are off by 69 to 87%, mostly too negative, and their energies are unchecked. A second, harder search of 55 random layers found a packing over 0.1 eV lower for 3 of them, by up to 0.3 eV (16%). It moved their changes of work function, which depend strongly on the packing, by about 0.14 eV (12%) on average, and by up to 1.6 eV."], "members": [{"member": "R = butyl", "rev-vdW-DF2": -1.58, "r²SCAN+rVV10": -1.69, "optB88-vdW": -1.73, "BEEF-vdW": -1.33}, {"member": "R = phenyl", "rev-vdW-DF2": -1.54, "r²SCAN+rVV10": -1.65, "optB88-vdW": -1.68, "BEEF-vdW": -1.36}, {"member": "R = octyl", "rev-vdW-DF2": -1.92, "r²SCAN+rVV10": -2.04, "optB88-vdW": -2.22, "BEEF-vdW": -1.58}, {"member": "R = 1H,1H,2H,2H-perfluorodecyl", "rev-vdW-DF2": -1.91, "r²SCAN+rVV10": -2.23, "optB88-vdW": -2.46, "BEEF-vdW": -1.88}, {"member": "R = dodecyl", "rev-vdW-DF2": -2.26, "r²SCAN+rVV10": -2.38, "optB88-vdW": -2.68, "BEEF-vdW": -1.84}, {"member": "R = octadecyl", "rev-vdW-DF2": -2.81, "r²SCAN+rVV10": -2.94, "optB88-vdW": -3.46, "BEEF-vdW": -2.24}], "agreement": {"margin": 0.1, "all methods": {"on_each_member's_sign": {"agree": 6, "disagree": 0}, "on_each_pair's_order": {"agree": 12, "disagree": 0, "too_close_to_tell": 3}}, "r²SCAN+rVV10 against rev-vdW-DF2": {"on_each_member's_sign": {"agree": 6, "disagree": 0}, "on_each_pair's_order": {"agree": 13, "disagree": 0, "too_close_to_tell": 2}, "mean_difference": -0.152, "mean_absolute_difference_as_percent_of_the_mean_size": 7.6, "mean_absolute_difference_in_changes_between_members_as_percent_of_their_mean_size": 13.2}, "optB88-vdW against rev-vdW-DF2": {"on_each_member's_sign": {"agree": 6, "disagree": 0}, "on_each_pair's_order": {"agree": 13, "disagree": 0, "too_close_to_tell": 2}, "mean_difference": -0.368, "mean_absolute_difference_as_percent_of_the_mean_size": 18.4, "mean_absolute_difference_in_changes_between_members_as_percent_of_their_mean_size": 46.1}, "BEEF-vdW against rev-vdW-DF2": {"on_each_member's_sign": {"agree": 6, "disagree": 0}, "on_each_pair's_order": {"agree": 12, "disagree": 0, "too_close_to_tell": 3}, "mean_difference": 0.298, "mean_absolute_difference_as_percent_of_the_mean_size": 14.9, "mean_absolute_difference_in_changes_between_members_as_percent_of_their_mean_size": 41.8}}}, {"quantity": "the change of work function, in eV", "methods_and_checks": ["Plane-wave PAW DFT in VASP 6.6.1, at 0 K with no vibrations. rev-vdW-DF2 relaxed the structures, and r²SCAN+rVV10, optB88-vdW and BEEF-vdW are single points on those. These calculations missed our marks against measured monolayers, as their changes of work function are off by 69 to 87%, mostly too negative, and their energies are unchecked. A second, harder search of 55 random layers found a packing over 0.1 eV lower for 3 of them, by up to 0.3 eV (16%). It moved their changes of work function, which depend strongly on the packing, by about 0.14 eV (12%) on average, and by up to 1.6 eV."], "members": [{"member": "R = butyl", "rev-vdW-DF2": -0.7, "r²SCAN+rVV10": -0.7, "optB88-vdW": -0.71, "BEEF-vdW": -0.71}, {"member": "R = phenyl", "rev-vdW-DF2": -0.49, "r²SCAN+rVV10": -0.47, "optB88-vdW": -0.5, "BEEF-vdW": -0.49}, {"member": "R = octyl", "rev-vdW-DF2": -0.71, "r²SCAN+rVV10": -0.71, "optB88-vdW": -0.72, "BEEF-vdW": -0.72}, {"member": "R = 1H,1H,2H,2H-perfluorodecyl", "rev-vdW-DF2": 0.98, "r²SCAN+rVV10": 1.0, "optB88-vdW": 0.98, "BEEF-vdW": 0.98}, {"member": "R = dodecyl", "rev-vdW-DF2": -0.72, "r²SCAN+rVV10": -0.72, "optB88-vdW": -0.74, "BEEF-vdW": -0.73}, {"member": "R = octadecyl", "rev-vdW-DF2": -0.7, "r²SCAN+rVV10": -0.7, "optB88-vdW": -0.71, "BEEF-vdW": -0.71}], "agreement": {"margin": 0.3, "all methods": {"on_each_member's_sign": {"agree": 6, "disagree": 0}, "on_each_pair's_order": {"agree": 5, "disagree": 0, "too_close_to_tell": 10}}, "r²SCAN+rVV10 against rev-vdW-DF2": {"on_each_member's_sign": {"agree": 6, "disagree": 0}, "on_each_pair's_order": {"agree": 5, "disagree": 0, "too_close_to_tell": 10}, "mean_difference": 0.00667, "mean_absolute_difference_as_percent_of_the_mean_size": 0.9, "mean_absolute_difference_in_changes_between_members_as_percent_of_their_mean_size": 1.7}, "optB88-vdW against rev-vdW-DF2": {"on_each_member's_sign": {"agree": 6, "disagree": 0}, "on_each_pair's_order": {"agree": 5, "disagree": 0, "too_close_to_tell": 10}, "mean_difference": -0.01, "mean_absolute_difference_as_percent_of_the_mean_size": 1.4, "mean_absolute_difference_in_changes_between_members_as_percent_of_their_mean_size": 1.1}, "BEEF-vdW against rev-vdW-DF2": {"on_each_member's_sign": {"agree": 6, "disagree": 0}, "on_each_pair's_order": {"agree": 5, "disagree": 0, "too_close_to_tell": 10}, "mean_difference": -0.00667, "mean_absolute_difference_as_percent_of_the_mean_size": 0.9, "mean_absolute_difference_in_changes_between_members_as_percent_of_their_mean_size": 0.9}}}]}